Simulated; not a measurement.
{"formula": "Sr3AlP3", "space_group": "Pnma", "property": "phonon spectrum", "method": {"name": "harmonic phonons by finite displacements in r²SCAN+rVV10", "program": "The DFT code for the forces and phonopy 4.13 for the interpolation, with our own scripts for the force constants and sums", "known_error": "In our tests of r²SCAN on insulators without moments, the highest optical frequency at Γ, without any longitudinal shift, was typically 1.3% from the measured one (91 crystals) and the entropy at 298 K 1.2% (62), with nine in ten within about 6 and 4%, but one soft polar mode was 30% too low."}, "notes": ["The force constants are from frozen waves at 8 distinct wavevectors, on a superlattice that is at least 8 Å across.", "The LO–TO splitting is from Born charges and ε∞ found by perturbation theory with r²SCAN.", "The optical frequencies at Γ are without the shift of the longitudinal modes.", "On a superlattice under 10 Å across the displacements may be off by 5% or more, since it has few of the long waves on which they rest.", "The sums over the modes are given whether or not the crystal survives to each temperature, and leave out anharmonicity and thermal expansion.", "An instability between the calculated wavevectors could be missed, as could a weak one to a uniform strain.", "The Debye temperature is that of a Debye spectrum with the same mean frequency, and can lie far from the usual one, which rests on the sound waves.", "The dispersion's lines are in the reciprocal axes of the conventional cell, and run from Γ up to the wave that doubles the primitive cell. A point with * is interpolated, which is least sure for the lowest branches, and can make a real mode imaginary. At ζ = 0 the longitudinal modes have their shift for that direction. On a superlattice under 10 Å across, a low mode with * can be off by half or more, as one was in our test of HfVGe.", "Wavevectors q are in the reciprocal axes of the conventional cell."], "caution": "The crystal's structure or ground state is in some doubt; see the notes after the results.", "values": {"has_imaginary_modes": false, "highest_frequency_cm-1": 400, "optical_frequencies_at_gamma_cm-1": [49, 52, 54, 61, 61, 63, 67, 70, 77, 79, 85, 90, 93, 94, 96, 100, 101, 103, 109, 109, 113, 115, 117, 117, 121, 121, 123, 130, 131, 140, 149, 152, 154, 159, 160, 162, 163, 163, 164, 168, 170, 173, 174, 176, 178, 213, 214, 216, 217, 230, 231, 231, 231, 239, 240, 241, 242, 242, 242, 243, 244, 257, 259, 266, 266, 267, 267, 268, 268, 294, 296, 302, 304, 330, 343, 348, 364, 377, 382, 389, 395], "highest_longitudinal_frequency_at_gamma_cm-1": 400, "frequencies_at_zone_boundary_cm-1": {"q = (1/2, 0, 0)": [34, 34, 35, 35, 47, 47, 63, 63, 64, 64, 80, 80, 81, 81, 91, 91, 93, 93, 94, 94, 105, 105, 108, 108, 116, 116, 119, 119, 128, 128, 132, 132, 143, 143, 149, 149, 161, 161, 162, 162, 164, 164, 171, 171, 176, 176, 187, 187, 213, 213, 218, 218, 230, 230, 231, 231, 240, 240, 241, 241, 242, 242, 247, 247, 258, 258, 266, 266, 268, 268, 268, 268, 299, 299, 302, 302, 337, 337, 367, 367, 382, 382, 393, 393], "q = (0, 0, 1/2)": [35, 35, 38, 38, 53, 53, 57, 57, 58, 58, 73, 73, 80, 80, 87, 87, 90, 90, 105, 105, 111, 111, 113, 113, 114, 114, 120, 120, 122, 122, 131, 131, 143, 143, 152, 152, 161, 161, 164, 164, 165, 165, 169, 169, 173, 173, 188, 188, 214, 214, 220, 220, 230, 230, 231, 231, 240, 240, 241, 241, 242, 242, 246, 246, 262, 262, 265, 265, 267, 267, 268, 268, 296, 296, 303, 303, 339, 339, 360, 360, 386, 386, 398, 398], "q = (1/2, 0, 1/2)": [37, 37, 45, 45, 47, 47, 50, 50, 71, 71, 84, 84, 85, 85, 86, 86, 90, 90, 91, 91, 109, 109, 111, 111, 113, 113, 114, 114, 122, 122, 135, 135, 146, 146, 149, 149, 162, 162, 163, 163, 164, 164, 165, 165, 182, 182, 184, 184, 216, 216, 218, 218, 230, 230, 231, 231, 241, 241, 241, 241, 242, 242, 247, 247, 262, 262, 262, 262, 267, 267, 268, 268, 299, 299, 301, 301, 341, 341, 359, 359, 389, 389, 393, 393], "q = (0, 1/2, 0)": [75, 75, 78, 78, 88, 88, 89, 89, 90, 90, 93, 93, 98, 98, 100, 100, 103, 103, 114, 114, 115, 115, 117, 117, 126, 126, 127, 127, 133, 133, 133, 133, 143, 143, 150, 150, 181, 181, 186, 186, 192, 192, 192, 192, 197, 197, 200, 200, 212, 212, 216, 216, 226, 226, 232, 232, 251, 251, 255, 255, 263, 263, 265, 265, 271, 271, 274, 274, 276, 276, 281, 281, 305, 305, 311, 311, 316, 316, 319, 319, 355, 355, 357, 357], "q = (1/2, 1/2, 0)": [75, 75, 75, 75, 88, 88, 88, 88, 93, 93, 93, 93, 98, 98, 98, 98, 112, 112, 112, 112, 116, 116, 116, 116, 126, 126, 126, 126, 130, 130, 130, 130, 146, 146, 146, 146, 184, 184, 184, 184, 192, 192, 192, 192, 198, 198, 198, 198, 214, 214, 214, 214, 229, 229, 229, 229, 253, 253, 253, 253, 264, 264, 264, 264, 272, 272, 272, 272, 278, 278, 278, 278, 308, 308, 308, 308, 317, 317, 317, 317, 356, 356, 356, 356], "q = (1/2, 1/2, 1/2)": [75, 75, 75, 75, 87, 87, 87, 87, 93, 93, 93, 93, 99, 99, 99, 99, 112, 112, 112, 112, 117, 117, 117, 117, 125, 125, 125, 125, 132, 132, 132, 132, 146, 146, 146, 146, 183, 183, 183, 183, 192, 192, 192, 192, 199, 199, 199, 199, 214, 214, 214, 214, 229, 229, 229, 229, 253, 253, 253, 253, 264, 264, 264, 264, 272, 272, 272, 272, 278, 278, 278, 278, 309, 309, 309, 309, 317, 317, 317, 317, 356, 356, 356, 356], "q = (0, 1/2, 1/2)": [76, 76, 76, 76, 87, 87, 87, 87, 88, 88, 93, 93, 98, 98, 102, 102, 107, 107, 112, 112, 116, 116, 117, 117, 124, 124, 126, 126, 132, 132, 133, 133, 146, 146, 150, 150, 181, 181, 185, 185, 190, 190, 192, 192, 197, 197, 199, 199, 212, 212, 217, 217, 226, 226, 232, 232, 251, 251, 254, 254, 264, 264, 265, 265, 272, 272, 274, 274, 275, 275, 281, 281, 305, 305, 312, 312, 316, 316, 318, 318, 356, 356, 357, 357]}, "dispersion_cm-1": {"(ζ, 0, 0)": {"ζ = 0": [0, 0, 0, 51, 52, 54, 61, 61, 63, 67, 70, 77, 79, 85, 90, 93, 94, 96, 99, 101, 103, 109, 109, 114, 115, 117, 117, 121, 121, 124, 130, 131, 140, 149, 154, 155, 159, 160, 161, 163, 163, 164, 168, 173, 173, 176, 178, 194, 213, 216, 217, 218, 230, 231, 231, 231, 239, 240, 241, 242, 242, 242, 244, 253, 257, 259, 266, 267, 267, 268, 269, 270, 294, 300, 302, 304, 330, 343, 364, 370, 382, 384, 389, 395], "ζ = 1/4*": [18, 19, 27, 45, 48, 53, 58, 62, 62, 68, 74, 79, 83, 85, 89, 91, 94, 96, 96, 97, 101, 108, 109, 111, 115, 116, 117, 123, 123, 125, 128, 134, 142, 146, 151, 153, 159, 161, 162, 163, 164, 164, 168, 173, 175, 177, 180, 192, 212, 215, 217, 218, 230, 230, 231, 231, 238, 241, 242, 242, 242, 243, 244, 250, 258, 258, 266, 267, 268, 268, 268, 269, 296, 300, 301, 303, 332, 341, 365, 369, 382, 383, 391, 395], "ζ = 1/2": [34, 34, 35, 35, 47, 47, 63, 63, 64, 64, 80, 80, 81, 81, 91, 91, 93, 93, 94, 94, 105, 105, 108, 108, 116, 116, 119, 119, 128, 128, 132, 132, 143, 143, 149, 149, 161, 161, 162, 162, 164, 164, 171, 171, 176, 176, 187, 187, 213, 213, 218, 218, 230, 230, 231, 231, 240, 240, 241, 241, 242, 242, 247, 247, 258, 258, 266, 266, 268, 268, 268, 268, 299, 299, 302, 302, 337, 337, 367, 367, 382, 382, 393, 393]}, "(0, ζ, 0)": {"ζ = 0": [0, 0, 0, 49, 52, 54, 61, 61, 63, 67, 70, 77, 79, 85, 90, 93, 94, 96, 99, 101, 103, 109, 109, 113, 115, 117, 117, 121, 121, 123, 130, 131, 140, 149, 153, 154, 159, 160, 161, 163, 163, 168, 170, 173, 174, 175, 176, 178, 213, 214, 216, 217, 230, 231, 231, 232, 239, 240, 242, 242, 242, 243, 244, 245, 257, 259, 267, 267, 267, 268, 269, 294, 297, 302, 304, 330, 342, 343, 348, 364, 377, 382, 389, 395], "ζ = 1/4*": [59, 62, 63, 65, 66, 66, 75, 77, 81, 88, 88, 91, 94, 96, 97, 98, 100, 102, 103, 111, 111, 113, 114, 119, 119, 120, 122, 123, 126, 128, 129, 137, 139, 141, 143, 146, 168, 169, 169, 172, 176, 176, 176, 178, 199, 202, 203, 208, 211, 211, 213, 215, 225, 227, 230, 233, 245, 245, 247, 251, 252, 252, 254, 257, 259, 260, 260, 262, 279, 282, 285, 287, 300, 305, 305, 322, 332, 334, 334, 339, 361, 364, 370, 374], "ζ = 1/2": [75, 75, 78, 78, 88, 88, 89, 89, 90, 90, 93, 93, 98, 98, 100, 100, 103, 103, 114, 114, 115, 115, 117, 117, 126, 126, 127, 127, 133, 133, 133, 133, 143, 143, 150, 150, 181, 181, 186, 186, 192, 192, 192, 192, 197, 197, 200, 200, 212, 212, 216, 216, 226, 226, 232, 232, 251, 251, 255, 255, 263, 263, 265, 265, 271, 271, 274, 274, 276, 276, 281, 281, 305, 305, 311, 311, 316, 316, 319, 319, 355, 355, 357, 357]}, "(0, 0, ζ)": {"ζ = 0": [0, 0, 0, 49, 52, 54, 61, 61, 63, 67, 70, 77, 79, 85, 90, 93, 94, 96, 101, 101, 103, 109, 109, 113, 115, 117, 117, 121, 121, 123, 130, 131, 140, 153, 153, 154, 159, 160, 161, 163, 163, 164, 170, 172, 173, 174, 178, 199, 213, 214, 217, 224, 230, 231, 231, 231, 239, 241, 242, 242, 242, 243, 244, 244, 257, 261, 266, 267, 267, 267, 268, 269, 294, 297, 302, 305, 330, 348, 361, 364, 377, 389, 395, 400], "ζ = 1/4*": [18, 20, 30, 47, 50, 54, 55, 60, 60, 67, 71, 76, 83, 86, 87, 87, 89, 94, 99, 106, 109, 109, 111, 112, 113, 117, 117, 120, 121, 126, 130, 132, 141, 146, 150, 156, 160, 162, 163, 164, 164, 164, 168, 170, 173, 176, 179, 196, 213, 214, 218, 222, 230, 231, 231, 231, 239, 241, 241, 242, 242, 242, 244, 246, 258, 262, 265, 266, 267, 267, 268, 268, 295, 296, 302, 304, 332, 346, 361, 362, 381, 389, 396, 399], "ζ = 1/2": [35, 35, 38, 38, 53, 53, 57, 57, 58, 58, 73, 73, 80, 80, 87, 87, 90, 90, 105, 105, 111, 111, 113, 113, 114, 114, 120, 120, 122, 122, 131, 131, 143, 143, 152, 152, 161, 161, 164, 164, 165, 165, 169, 169, 173, 173, 188, 188, 214, 214, 220, 220, 230, 230, 231, 231, 240, 240, 241, 241, 242, 242, 246, 246, 262, 262, 265, 265, 267, 267, 268, 268, 296, 296, 303, 303, 339, 339, 360, 360, 386, 386, 398, 398]}}, "density_of_states": {"bin_width_cm-1": 20, "percent_of_modes": [0, 1, 3, 6, 10, 11, 8, 5, 7, 5, 7, 5, 9, 7, 3, 5, 3, 2, 2, 1]}, "mean_frequency_cm-1": 189, "mean_frequency_by_element_cm-1": {"Sr": 117, "Al": 272, "P": 233}, "debye_temperature_of_the_mean_frequency_K": 362, "widest_gap_cm-1": 0, "zero_point_energy_meV_per_atom": 35.1, "vibrational_free_energy_meV_per_atom": {"50 K": 35, "100 K": 31, "200 K": 14, "298 K": -14, "600 K": -141, "1000 K": -369}, "vibrational_entropy_J_per_K_mol_atoms": {"50 K": 3.1, "100 K": 10.2, "200 K": 22.7, "298 K": 31.5, "600 K": 48.2, "1000 K": 60.8}, "isochoric_heat_capacity_J_per_K_mol_atoms": {"50 K": 6.4, "100 K": 14.4, "200 K": 21.0, "298 K": 23.0, "600 K": 24.4, "1000 K": 24.8}, "isochoric_specific_heat_at_298_K_J_per_g_K": 0.421, "mean_on_site_force_constant_N_per_m": {"Sr": 82, "Al": 129, "P": 107}, "rms_displacement_along_one_axis_at_298_K_Å": {"Sr": 0.1, "Al": 0.09, "P": 0.093}, "rms_displacement_along_one_axis_at_0_K_Å": {"Sr": 0.044, "Al": 0.053, "P": 0.052}, "rms_displacement_by_axis_at_298_K_Å": {"Sr": {"a": 0.102, "b": 0.095, "c": 0.101}, "Al": {"a": 0.092, "b": 0.091, "c": 0.087}, "P": {"a": 0.096, "b": 0.089, "c": 0.093}}}, "structure": {"cell": {"a": 12.731, "b": 4.245, "c": 13.507}, "sites": [["Sr", "4c", 0.0798, 0.25, 0.1038], ["Sr", "4c", 0.276, 0.25, 0.2953], ["Sr", "4c", 0.3635, 0.25, -0.0005], ["Al", "4c", 0.0565, 0.25, 0.7049], ["P", "4c", 0.0375, 0.25, 0.3446], ["P", "4c", 0.0887, 0.25, 0.8794], ["P", "4c", 0.2293, 0.25, 0.6286]], "relaxed_in": "r²SCAN+rVV10", "starting_structure": "a guess, made by putting other elements into another crystal's structure, and relaxing or resizing it with learned potentials"}, "ground_state": {"method": "r²SCAN+rVV10", "program": "dft", "energy_above_hull_meV_per_atom": 17, "magnetic_order": "none"}, "notes_on_the_results": {"notes": ["The zone's boundary is listed only where a wave doubles the cell. The softest mode there has 78% of its kinetic energy on Sr and 18% on P. Sr moves furthest.", "The spectrum has no gap wider than 6 cm⁻¹.", "The remaining notes are on the crystal's structure and ground state.", "The crystal lies 17 meV per atom above another structure of this formula, one built by analogy with a form of Sr₃GaP₃, in space group Cmce.", "At its size, the gap in r²SCAN+rVV10 is typically 20 to 40% too narrow, by our tests, and can be under half the real one."]}, "run_times": {"this_property": ["r²SCAN+rVV10 single point, 115 runs: from 15 s (28 atoms, 32 k-points) to 75 s (56 atoms, 16 k-points) on 16 vCPUs, summing to 83 min.", "r²SCAN DFPT permittivity and Born charges with their ground state (28 atoms, 32 k-points, 108-point k-mesh for the density and further k-points of its own for the field's response): 2.2 min on 16 vCPUs (AMD EPYC).", "phonopy, phonon spectrum and thermal properties from given force constants (28 atoms): 4 s on 4 vCPUs (AMD EPYC).", "phonopy, phonon density of states from given force constants (28 atoms): 3 s on 4 vCPUs (AMD EPYC).", "phonopy, phonon dispersion from given force constants (28 atoms): 2 s on 4 vCPUs (AMD EPYC).", "Together these used 23 vCPU-hours."]}}